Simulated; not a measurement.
{"formula": "FrCr5Se8", "space_group": "C2/m", "property": "relaxed structure and formation energy", "method": {"name": "r²SCAN", "program": "dft", "known_error": "On compounds other than oxides and halides in our tests, it missed measured formation enthalpies by 0.06 eV per atom and volumes by 1.6% on average."}, "notes": ["DFT took every step of the relaxation. No distortion of lower symmetry was looked for, except any that an order of spins or orbitals brings, so the crystal may be unstable against one.", "The values with spin–orbit coupling rest on a further run, with no atom moved and the spins started along c. All the others leave it out.", "The hull is built from a list of measured and predicted phases of these elements, in the same method. Most of those were relaxed by a learned potential and then loosely by DFT, which in a few left the potential's cell as it was.", "A label such as Cr1 counts that element's sites, in the structure's order.", "Our list of phases has no other structure of this formula, so none was compared.", "Nearly all the compounds of Fr from which the hull is built are copies of like elements' compounds, so a missing competing phase is likelier than usual.", "Francium has no stable isotope, so this crystal is radioactive.", "r²SCAN can choose the wrong magnetic order, or give one to a crystal that really has none."], "caution": "Some of these results are doubtful; see the notes after them.", "values": {"formation_energy_eV_per_atom": -0.953, "energy_above_hull_meV_per_atom": 0, "band_gap_eV": 0.51, "gap_is_direct": false, "least_direct_gap_eV": 0.86, "density_g_per_cm3": 5.84, "volume_Å3_per_atom": 22.63, "magnetic_order": "ferromagnetic", "kind_of_order_is_decided_in_this_method": false, "net_moment_μB_per_formula_unit": 15.0, "formation_energy_with_spin_orbit_eV_per_atom": -0.952, "band_gap_with_spin_orbit_eV": 0.42, "dimensions_of_bonding": 3, "is_polar": false, "nearest_neighbours_Å": {"Cr–Se": 2.48, "Fr–Se": 3.66}, "neighbours": {"Fr": "10 Se (4 at 3.66, 4 at 3.81 and 2 at 3.87 Å) and 2 Fr at 3.70 Å", "Cr1": "6 Se at 2.54 Å [CrSe₆ octahedron, angles 86 to 94°]", "Cr2 and Cr3": "6 Se at 2.48 to 2.67 Å [CrSe₆ octahedron, angles 86 to 96°]", "Se1": "4 Cr (1 at 2.51, 2 at 2.54 and 1 at 2.61 Å) and 1 Fr at 3.87 Å", "Se2": "5 Cr (1 at 2.58, 2 at 2.66 and 2 at 2.67 Å)", "Se3 and Se4": "3 Cr at 2.48 to 2.54 Å and 2 Fr at 3.66 to 3.81 Å"}, "shortest_distances_of_other_pairs_Å": {"Cr–Cr": 3.15}, "lowest_mixture_of_other_formulas": [{"formula": "Fr3Cr20Se32", "space_group": "P-1", "share_of_atoms": 0.941, "formation_energy_eV_per_atom": -0.925, "structure_is_by_analogy": true}, {"formula": "Fr2CrSe2", "space_group": "Ibam", "share_of_atoms": 0.045, "formation_energy_eV_per_atom": -1.043, "structure_is_by_analogy": true}, {"formula": "FrCr3Se3", "space_group": "P6_3/m", "share_of_atoms": 0.014, "formation_energy_eV_per_atom": -0.857, "structure_is_by_analogy": true}], "energy_above_that_mixture_meV_per_atom": -23}, "structure": {"cell": {"a": 19.078, "b": 3.703, "c": 9.276, "beta": 104.78}, "sites": [["Fr", "2a", 0, 0, 0], ["Cr", "2d", 0, 0.5, 0.5], ["Cr", "4i", 0.16, 0, 0.4827], ["Cr", "4i", 0.2051, 0, 0.8341], ["Se", "4i", 0.0758, 0, 0.6512], ["Se", "4i", 0.2606, 0, 0.3419], ["Se", "4i", 0.3273, 0, 0.013], ["Se", "4i", 0.4114, 0, 0.6627]], "relaxed_in": "r²SCAN", "before_relaxation": {"source": "a guess, made by putting other elements into another crystal's structure, with its cell estimated from like compounds, by learned potentials and a fit to DFT's volumes", "space_group": "C2/m", "cell": {"a": 19.097, "b": 3.705, "c": 9.258, "beta": 104.69}, "sites": [["Fr", "2a", 0, 0, 0], ["Cr", "2d", 0, 0.5, 0.5], ["Cr", "4i", 0.1596, 0, 0.4817], ["Cr", "4i", 0.205, 0, 0.8344], ["Se", "4i", 0.0755, 0, 0.6522], ["Se", "4i", 0.2611, 0, 0.3426], ["Se", "4i", 0.3279, 0, 0.0124], ["Se", "4i", 0.4119, 0, 0.6651]]}}, "notes_on_the_results": {"notes": ["Through its 6 Se, Cr1 shares edges with 6 Cr, and corners with 4 Cr (Cr–Se–Cr 132°). Through its 6 Se, Cr2 shares a face with 1 Cr, edges with 6 Cr, and corners with 4 Cr (Cr–Se–Cr 130 to 132°). Through its 6 Se, Cr3 shares a face with 1 Cr, edges with 4 Cr, and corners with 6 Cr (Cr–Se–Cr 130 to 132°). That count leaves out Fr.", "The formation energy is relative to bcc Fr (a calculated form, as the solid has never been made), antiferromagnetic bcc Cr and trigonal Se.", "The relaxed crystal is itself among the listed phases, one built by analogy with a form of CsCr₅Se₈.", "The magnetic order is undecided, since the lowest states are too close to rank with confidence.", "The gap depends on the order: in r²SCAN and on the same k-points, another state, with opposed spins and no net moment, has a gap that is 0.45 eV wider.", "The band gap is indirect, from a point near k = (0.37, 0, 0.19) to a point near k = (0.02, 0.39, −0.5). Both edges of the gap belong to the majority spin. The least direct gap within one spin lies at Γ. Here k is in the reciprocal axes of the conventional cell.", "Without a U, the gap in r²SCAN of a compound with moments on an open d shell can be several times too narrow."]}, "run_times": {"relaxation_and_ground_state": ["r²SCAN single point, 13 runs (14 atoms): from 36 s (36 k-points, spin-polarised) to 3.5 min (60 k-points, spin-polarised, light settings) on 4 vCPUs, summing to 24 min.", "r²SCAN single point, 29 runs (spin-polarised): from 27 s (14 atoms, 150 k-points) to 3.5 min (28 atoms, 30 k-points, light settings) on 16 vCPUs, summing to 40 min.", "r²SCAN relaxation, 3 runs (spin-polarised, 5 steps): from 60 s (14 atoms, 80 k-points) to 9.8 min (28 atoms, 45 k-points) on 16 vCPUs, summing to 13 min.", "r²SCAN single point with band energies, 4 runs (14 atoms, spin-polarised): from 37 s (60 k-points, bands at 16 k-points) to 2.4 min (150 k-points, bands at 148 k-points) on 16 vCPUs (Intel Xeon), summing to 5.6 min.", "r²SCAN+SOC single point with band energies (14 atoms, 60 k-points, bands at 16 k-points): 5.0 min on 16 vCPUs (Intel Xeon).", "Together these used 19 vCPU-hours."]}}